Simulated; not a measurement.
{"reaction": "Cu(iPr-amd) + Cl → Cu(CH3CH(CH3)NC(CH3)NC(CH3)CH3) + HCl", "what": "Abstraction in the gas: Cl takes H from C.", "abbreviations": {"iPr-amd": "N,N'-diisopropylacetamidinate, C8H17N2"}, "about": "One reaction of two uncharged molecules in the gas. The first is a precursor for atomic layer or chemical vapour deposition, a fragment of one or the product of its earlier exchanges, and the other a co-reactant, etchant, by-product or radical that it may meet. Such reactions run where doses overlap, and are only analogues of those on a surface. The reaction was listed by rule, so the same pair may react faster in another way, and its molecules may never have been made. Each is taken as a monomer, though some, such as BH3 and many of Al's, dimerise. Formulas show which atoms are joined, and no multiple bonds.", "method": {"program": "PySCF 2.15.1, in Gaussian basis sets with density fitting. Elements beyond Kr have scalar-relativistic core potentials, and lighter ones no relativity.", "search": "The learned potential OrbMol-v2 searched each molecule's shapes, conformers and spins. It sought the path from random guesses with the bonds half made, and by drawing the free molecules together, and followed each saddle down on both sides. Isomers of one complex are taken to interconvert freely.", "structures": "The lowest few forms of each molecule and the lowest path's saddles were relaxed in ωB97X-D3(BJ), in def2-TZVP with def2-SVP on C and H. So were that path's intermediates, and the reactants' complex and the deepest one where the potential binds them by over 34 kJ/mol, in one whole spin. That functional also gave the harmonic vibrations (by finite differences), the dipoles, the Mayer bond orders and the Hirshfeld charges, whose free atoms are spherical, spin-restricted Hartree–Fock ones.", "energies": "Single points on those structures in def2-TZVPD, with no counterpoise correction. ωB97M-V is the main method, and each molecule has the spin that is lowest in it. Open shells are unrestricted, and so is a singlet saddle, pair's complex or molecule with a partly filled d shell, where ωB97X-D3(BJ) finds that lower. Those states were tested for stability only in that functional, from which the others start. The d⁰ molecules of Cr, Ru and Os were tested too, unless a doubt says otherwise, but are taken as open shells only where all four functionals prefer that by 8 kJ/mol or more, since exact exchange favours it. Other singlet molecules are restricted and untested. r²SCAN has no exact exchange, and usually puts barriers too low. Spin–orbit coupling is left out, but for the levels of free O, OH and halogen atoms, which are from separate first-order PBE0 runs in our DFT code.", "thermal_terms": "Ideal gases at 1 bar, of rigid rotors with unscaled harmonic vibrations, each in one conformer. The entropy of modes under about 100 cm⁻¹ is damped by Grimme's formula. All the methods share these terms.", "rates": "Transition-state theory from the free reactants over each saddle, with Eckart's tunnelling. That is in series with their meeting, as hard spheres 5 Å across, and with the products' parting, by detailed balance with such a meeting (or for a single product, with its falling apart at kT/h). They're forward rates, in the limit of high pressure, with any complex in a steady state. An error of 10 kJ/mol changes one eightfold at 300 °C. The shared entropies' error can be tenfold too, and isn't in the spread."}, "known_errors": ["Against measurements on small molecules, ωB97M-V missed three of our five marks. Its reaction enthalpies are off by 7 kJ/mol on average (8%) in 27 cases with no transition metal, which passed, and by 20 (24%) in 14 with one, which missed. Its 16 rates of abstraction are off threefold on average, which passed. Its 12 other rates are off twentyfold, and their changes between like cases by 106%, which missed. The worst are its only two of transition metals: Ti(NMe2)4 with NH3 is ten million times too slow, for no known reason, and Fe(CO)4 with H2, which changes spin, 20,000 times too fast. Its 20 activation energies are off by 7 kJ/mol (42%), which missed. In that order CCSD(T), which lacks that Ti case, is off by 6%, 16%, elevenfold, eightfold and 21%. Four more cases have no calculated rate. Nearly all the rates are of silanes and germanes, and none is of Mo, W, Ru, Rh or Ir, nor of an exchange between centres, a silylation, an addition to an oxo or a transfer of O.", "In 47 random cases with a rate, most of them small, a separate search from other random starts gave one over ten times higher in 1 (2%), by 300,000 times, and over ten times lower in 2.", "DFT refines only the potential's lowest saddle for a stage, unless that fails. "], "molecules": {"Cu(iPr-amd)": {"spin": "singlet", "reacting_bonds": ["C–H 1.11 Å, order 0.90"], "charges_e": ["Cu +0.36", "C -0.01"], "dipole_D": 0.46, "symmetry_number": 2}, "Cl": {"spin": "doublet", "dipole_D": 0.0, "symmetry_number": 1}, "Cu(CH3CH(CH3)NC(CH3)NC(CH3)CH3)": {"spin": "doublet", "charges_e": ["Cu +0.34"], "dipole_D": 2.29, "symmetry_number": 1}, "HCl": {"spin": "singlet", "reacting_bonds": ["Cl–H 1.28 Å, order 0.99"], "charges_e": ["Cl -0.13"], "dipole_D": 1.26, "symmetry_number": 1}}, "reaction_enthalpy_at_298_K_kJ_mol": {"ωB97M-V": -88.2, "PW6B95-D3(BJ)": -103.0, "PBE0-D3(BJ)": -106.4, "r²SCAN-D4": -136.5, "range": "48.3 kJ/mol, 45% of their mean size", "signs": "agree"}, "of_which_zero_point_kJ_mol": -15.7, "reaction_entropy_at_298_K_J_mol_K": 24.1, "ωB97M-V_reaction_free_energy_at_1_bar_kJ_mol": {"100 °C": -97.6, "200 °C": -100.9, "300 °C": -104.3, "400 °C": -107.7}, "paths": [{"whole_spin": "doublet", "tries": 288, "path": "The lowest that one search found. A lower one may exist.", "another_search": "Those tries were in two searches, and the other's path is 0.0 powers of ten slower at 300 °C in ωB97M-V.", "stages": [{"imaginary_mode_cm-1": "359i", "enthalpy_over_the_free_reactants_at_298_K_kJ_mol": {"ωB97M-V": -129.7, "PW6B95-D3(BJ)": -141.8, "PBE0-D3(BJ)": -149.5, "r²SCAN-D4": -178.8, "range": "49.1 kJ/mol, 33% of their mean size", "signs": "agree"}, "of_which_zero_point_kJ_mol": -14.2, "entropy_at_298_K_J_mol_K": -115.0, "parting": ["C–H 2.28 Å, order 0.06"], "forming": ["Cl–H 1.32 Å, order 0.81"], "other_bonds_between_the_two": ["Cu–Cl 2.29 Å, order 0.48"], "charge_on_the_first_reactants_atoms_e": 0.03, "spin_on_them": 0.95, "structure_Å": "Cu 0.00 0.00 0.00; C -2.18 -1.69 3.09; H -3.25 -1.46 2.97; H -1.81 -1.11 3.95; H -2.08 -2.76 3.31; C -1.42 -1.38 1.82; N -0.90 -2.41 1.19; C -0.50 -2.38 -0.13; H 1.21 -1.30 -1.18; C -1.58 -2.11 -1.17; H -2.24 -1.29 -0.88; H -2.20 -3.01 -1.31; H -1.15 -1.87 -2.16; C 0.48 -3.47 -0.50; H -0.02 -4.46 -0.48; H 0.89 -3.35 -1.52; H 1.32 -3.51 0.22; N -1.26 -0.12 1.40; C -1.78 1.02 2.15; H -2.66 0.72 2.74; C -2.23 2.10 1.16; H -1.38 2.43 0.55; H -2.63 2.98 1.69; H -3.01 1.71 0.49; C -0.72 1.57 3.11; H -1.09 2.43 3.68; H 0.17 1.89 2.54; H -0.39 0.80 3.82; Cl 1.64 -0.12 -1.60"}], "lowest_complexes_found": [{"what": "the reactants' complex", "enthalpy_over_the_free_reactants_at_298_K_kJ_mol": {"ωB97M-V": -324.6, "PW6B95-D3(BJ)": -332.5, "PBE0-D3(BJ)": -343.1, "r²SCAN-D4": -379.7, "range": "55.1 kJ/mol, 16% of their mean size", "signs": "agree"}, "entropy_at_298_K_J_mol_K": -112.5, "parting": ["C–H 1.11 Å, order 0.90"], "forming": ["Cl–H 5.56 Å, order 0.00"], "other_bonds_between_the_two": ["Cu–Cl 2.12 Å, order 0.99"], "charge_on_the_first_reactants_atoms_e": 0.44, "spin_on_them": 0.93}]}], "rates": {"°C": [100, 200, 300, 400], "log10_rate_constant_cm3_per_molecule_and_s": {"ωB97M-V": [-9.4, -9.3, -9.3, -9.3], "PW6B95-D3(BJ)": [-9.4, -9.3, -9.3, -9.3], "PBE0-D3(BJ)": [-9.4, -9.3, -9.3, -9.3], "r²SCAN-D4": [-9.4, -9.3, -9.3, -9.3], "range": [0.0, 0.0, 0.0, 0.0]}, "ωB97M-V_log10_chance_per_collision": [0.0, 0.0, 0.0, 0.0], "ωB97M-V_limited_at_300_°C_by": "the reactants' meeting, so this is only a ceiling, and the need to line up can make the real rate far lower", "ωB97M-V_tunnelling_factor_at_the_highest_saddle": [1.0, 1.0, 1.0, 1.0]}, "doubts": ["Some of these results are doubtful; see the notes after them."], "notes_on_the_results": {"doubts": ["Its highest saddle lies below the free reactants in electronic energy, where transition-state theory overstates the rate. No barrier was sought on the way into the complex before it.", "At 100 °C and 1 bar a complex's free energy in ωB97M-V is 184 kJ/mol under both the free reactants' and the products'. So once collisions have cooled it the pair can be held there, and the products may come far more slowly than this rate, which counts only free reactants."]}, "run_times": ["search over shapes, conformers and spins, with the learned potential OrbMol-v2, 2 runs (27 to 28 atoms): 116 to 272 s each on 16 vCPUs (AMD EPYC).", "ωB97X-D3(BJ) relaxations and vibrations, and single points in four functionals, in PySCF, 2 runs (27 to 28 atoms): 2,602 to 7,462 s each on 16 vCPUs (AMD EPYC, Intel Xeon).", "ωB97X-D3(BJ) relaxations and vibrations, and single points in four functionals, in PySCF, 2 runs (1 to 2 atoms): 4 to 8 s each on 4 vCPUs (AMD EPYC).", "search over shapes, conformers and spins, with the learned potential OrbMol-v2 (2 atoms): 10 s on 4 vCPUs (AMD EPYC).", "search for a reaction's path, with the learned potential OrbMol-v2, 2 runs (29 atoms): 1,601 to 2,655 s each on 16 vCPUs (AMD EPYC).", "ωB97X-D3(BJ) saddle search and vibrations, and single points in four functionals, in PySCF (29 atoms): 6,417 s on 16 vCPUs (AMD EPYC).", "ωB97X-D3(BJ) relaxation of a complex, its vibrations, and single points in four functionals, in PySCF, 2 runs (29 atoms): 4,457 to 4,931 s each on 16 vCPUs (AMD EPYC).", "ωB97X-D3(BJ) single points along a path, and a saddle search from its top, in PySCF (29 atoms): 13,845 s on 16 vCPUs (AMD EPYC)."]}